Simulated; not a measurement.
{"reaction": "Rh(CH2CHCH2)(CO)2 + CH3OH → RhH(CH2CHCH2)(CH3O)(CO)2", "what": "Oxidative addition in the gas: the metal inserts into the O–H bond of CH3OH.", "abbreviations": {"CH2CHCH2": "allyl"}, "about": "One reaction of two uncharged molecules in the gas. The first is a precursor for atomic layer or chemical vapour deposition, a fragment of one or the product of its earlier exchanges, and the other a co-reactant, etchant, by-product or radical that it may meet. Such reactions run where doses overlap, and are only analogues of those on a surface. The reaction was listed by rule, so the same pair may react faster in another way, and its molecules may never have been made. Each is taken as a monomer, though some, such as BH3 and many of Al's, dimerise. Formulas show which atoms are joined, and no multiple bonds.", "method": {"program": "PySCF 2.15.1, in Gaussian basis sets with density fitting. Elements beyond Kr have scalar-relativistic core potentials, and lighter ones no relativity.", "search": "The learned potential OrbMol-v2 searched each molecule's shapes, conformers and spins. It sought the path from random guesses with the bonds half made, and by drawing the free molecules together, and followed each saddle down on both sides. Isomers of one complex are taken to interconvert freely.", "structures": "The lowest few forms of each molecule and the lowest path's saddles were relaxed in ωB97X-D3(BJ), in def2-TZVP with def2-SVP on C and H. So were that path's intermediates, and the reactants' complex and the deepest one where the potential binds them by over 34 kJ/mol, in one whole spin. That functional also gave the harmonic vibrations (by finite differences), the dipoles, the Mayer bond orders and the Hirshfeld charges, whose free atoms are spherical, spin-restricted Hartree–Fock ones.", "energies": "Single points on those structures in def2-TZVPD, with no counterpoise correction. ωB97M-V is the main method, and each molecule has the spin that is lowest in it. Open shells are unrestricted, and so is a singlet saddle, pair's complex or molecule with a partly filled d shell, where ωB97X-D3(BJ) finds that lower. Those states were tested for stability only in that functional, from which the others start. The d⁰ molecules of Cr, Ru and Os were tested too, unless a doubt says otherwise, but are taken as open shells only where all four functionals prefer that by 8 kJ/mol or more, since exact exchange favours it. Other singlet molecules are restricted and untested. r²SCAN has no exact exchange, and usually puts barriers too low. Spin–orbit coupling is left out, but for the levels of free O, OH and halogen atoms, which are from separate first-order PBE0 runs in our DFT code.", "CCSD(T)": "On restricted Hartree–Fock orbitals with a frozen core, in def2-TZVPP, plus MP2's change on going to def2-QZVPP. It isn't extrapolated to a complete basis. Transition metals' outer s and p shells, and the d shells of Ga to Br and In to I, are correlated in these valence bases with no counterpoise correction, which overbinds their saddles and complexes (by up to 26 kJ/mol, or 39%, in a few tests in MP2).", "thermal_terms": "Ideal gases at 1 bar, of rigid rotors with unscaled harmonic vibrations, each in one conformer. The entropy of modes under about 100 cm⁻¹ is damped by Grimme's formula. All the methods share these terms.", "rates": "Transition-state theory from the free reactants over each saddle, with Eckart's tunnelling. That is in series with their meeting, as hard spheres 5 Å across, and with the products' parting, by detailed balance with such a meeting (or for a single product, with its falling apart at kT/h). They're forward rates, in the limit of high pressure, with any complex in a steady state. An error of 10 kJ/mol changes one eightfold at 300 °C. The shared entropies' error can be tenfold too, and isn't in the spread."}, "known_errors": ["Against measurements on small molecules, ωB97M-V missed three of our five marks. Its reaction enthalpies are off by 7 kJ/mol on average (8%) in 27 cases with no transition metal, which passed, and by 20 (24%) in 14 with one, which missed. Its 16 rates of abstraction are off threefold on average, which passed. Its 12 other rates are off twentyfold, and their changes between like cases by 106%, which missed. The worst are its only two of transition metals: Ti(NMe2)4 with NH3 is ten million times too slow, for no known reason, and Fe(CO)4 with H2, which changes spin, 20,000 times too fast. Its 20 activation energies are off by 7 kJ/mol (42%), which missed. In that order CCSD(T), which lacks that Ti case, is off by 6%, 16%, elevenfold, eightfold and 21%. Four more cases have no calculated rate. Nearly all the rates are of silanes and germanes, and none is of Mo, W, Ru, Rh or Ir, nor of an exchange between centres, a silylation, an addition to an oxo or a transfer of O.", "In 47 random cases with a rate, most of them small, a separate search from other random starts gave one over ten times higher in 1 (2%), by 300,000 times, and over ten times lower in 2.", "DFT refines only the potential's lowest saddle for a stage, unless that fails. "], "molecules": {"Rh(CH2CHCH2)(CO)2": {"spin": "singlet", "charges_e": ["Rh +0.16"], "dipole_D": 2.03, "symmetry_number": 1}, "CH3OH": {"spin": "singlet", "reacting_bonds": ["O–H 0.96 Å, order 0.98"], "charges_e": ["O -0.26"], "dipole_D": 1.78, "symmetry_number": 1}, "RhH(CH2CHCH2)(CH3O)(CO)2": {"spin": "singlet", "reacting_bonds": ["Rh–O 2.09 Å, order 0.66", "Rh–H 1.57 Å, order 0.82"], "charges_e": ["Rh +0.36"], "dipole_D": 2.94, "symmetry_number": 1}}, "the_parted_bond_in_the_product": "O–H 3.66 Å, order 0.06", "reaction_enthalpy_at_298_K_kJ_mol": {"ωB97M-V": 84.0, "PW6B95-D3(BJ)": 97.8, "PBE0-D3(BJ)": 94.1, "r²SCAN-D4": 68.4, "CCSD(T)": 82.0, "range": "29.4 kJ/mol, 34% of their mean size", "signs": "agree"}, "of_which_zero_point_kJ_mol": 0.1, "reaction_entropy_at_298_K_J_mol_K": -172.1, "ωB97M-V_reaction_free_energy_at_1_bar_kJ_mol": {"100 °C": 148.6, "200 °C": 166.1, "300 °C": 183.5, "400 °C": 200.8}, "paths": [{"whole_spin": "singlet", "tries": 240, "path": "The lowest found. A lower one may exist.", "stages": [{"saddle_between": "the reactants' complex and the product, by descents on the potential, whose saddle is like this one", "imaginary_mode_cm-1": "1124i", "enthalpy_over_the_free_reactants_at_298_K_kJ_mol": {"ωB97M-V": 167.6, "PW6B95-D3(BJ)": 173.7, "PBE0-D3(BJ)": 165.8, "r²SCAN-D4": 133.4, "CCSD(T)": 158.0, "range": "40.3 kJ/mol, 25% of their mean size", "signs": "agree"}, "of_which_zero_point_kJ_mol": -5.9, "entropy_at_298_K_J_mol_K": -170.9, "parting": ["O–H 1.54 Å, order 0.26"], "forming": ["Rh–O 2.13 Å, order 0.50", "Rh–H 1.57 Å, order 0.65"], "charge_on_the_first_reactants_atoms_e": 0.23, "structure_Å": "Rh 0.00 0.00 0.00; C 1.16 -1.44 1.52; H 1.53 -0.58 2.08; H 0.69 -2.26 2.09; C 1.54 -1.64 0.21; H 1.28 -2.59 -0.28; C 1.95 -0.53 -0.62; H 2.17 -0.74 -1.67; H 2.57 0.26 -0.17; C -0.74 -0.59 -1.62; O -1.17 -0.93 -2.62; C -1.71 0.28 0.88; O -2.73 0.46 1.37; C 0.33 2.28 1.99; H 1.00 3.05 2.41; H -0.58 2.79 1.61; H 0.02 1.60 2.81; O 1.03 1.59 0.98; H 0.24 1.51 -0.34"}]}], "rates": {"°C": [100, 200, 300, 400], "log10_rate_constant_cm3_per_molecule_and_s": {"ωB97M-V": [-38.4, -33.4, -30.1, -27.8], "PW6B95-D3(BJ)": [-39.3, -34.1, -30.7, -28.2], "PBE0-D3(BJ)": [-38.2, -33.2, -30.0, -27.6], "r²SCAN-D4": [-33.6, -29.7, -27.0, -25.1], "CCSD(T)": [-37.1, -32.4, -29.3, -27.0], "range": [5.7, 4.4, 3.7, 3.1]}, "ωB97M-V_log10_chance_per_collision": [-29.0, -24.1, -20.8, -18.5], "ωB97M-V_limited_at_300_°C_by": "a saddle", "ωB97M-V_tunnelling_factor_at_the_highest_saddle": [2.5, 1.7, 1.4, 1.3]}, "doubts": ["A single product has to lose its energy in collisions, so at a reactor's low pressure the rate can be far lower, or the product may fall apart in another way.", "Some of these results are doubtful; see the notes after them."], "notes_on_the_results": {"doubts": ["The product's values are for its lowest isomer, whose new ligands are 176° apart. The path may end in a higher isomer that has them side by side, and no way between the two was sought."]}, "run_times": ["search over shapes, conformers and spins, with the learned potential OrbMol-v2, 3 runs (6 to 19 atoms): 12 to 187 s each on 4 vCPUs (AMD EPYC).", "ωB97X-D3(BJ) relaxations and vibrations, and single points in four functionals, in PySCF, 2 runs (13 to 19 atoms): 844 to 1,852 s each on 8 vCPUs (AMD EPYC, Intel Xeon).", "ωB97X-D3(BJ) relaxations and vibrations, and single points in four functionals, in PySCF (6 atoms): 31 s on 4 vCPUs (AMD EPYC).", "search for a reaction's path, with the learned potential OrbMol-v2, 3 runs (19 atoms): 603 to 665 s each on 16 vCPUs (AMD EPYC).", "ωB97X-D3(BJ) saddle search and vibrations, and single points in four functionals, in PySCF (19 atoms): 1,396 s on 8 vCPUs (AMD EPYC).", "CCSD(T) in a triple-zeta basis, and MP2 in that and a quadruple-zeta one, in PySCF, 2 runs (19 atoms): 7,021 to 18,301 s each on 32 vCPUs (AMD EPYC).", "CCSD(T) in a triple-zeta basis, and MP2 in that and a quadruple-zeta one, in PySCF (13 atoms): 2,794 s on 16 vCPUs (AMD EPYC).", "CCSD(T) in a triple-zeta basis, and MP2 in that and a quadruple-zeta one, in PySCF (6 atoms): 21 s on 4 vCPUs (AMD EPYC)."]}